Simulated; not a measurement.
{"formula": "LaInPO", "space_group": "R-3m", "property": "lattice thermal conductivity", "of": {"temperature_K": 300}, "method": {"name": "the phonons' Boltzmann equation with three-phonon, four-phonon and isotope scattering, and wave-like tunnelling between branches, on forces from r²SCAN", "program": "The DFT code, phono3py 4.13 and FourPhonon 1.3, with our own scripts for the force constants", "known_error": "In our test of r²SCAN near 300 K on 44 crystals that are bonded in three dimensions, it lay typically 13% above single crystals' measured values and 50% above polycrystals', and one in ten was off by a factor of 2."}, "notes": ["The crystal is taken as perfectly ordered, and any mixing of its elements on one kind of site, as in a solid solution, would usually lower the conductivity, and greatly if their masses differ widely.", "The conductivity is a mean over directions, for the perfect lattice as it is at 0 K, whether or not that survives to this temperature.", "The force constants were fitted to the forces in 108 randomly displaced supercells, with Born charges found by perturbation theory with r²SCAN.", "The strongest bonds set the cubic forces' share, which says little of a loosely held atom.", "The carriers' medians are weighted by the heat that each mode carries, and that of the free path needn't be the product of the other two. These medians follow whichever modes still carry the heat, so more scattering can raise them.", "Branches are counted from the lowest at each wavevector.", "The phonons' mesh has 1,521 wavevectors, and a listed mode's share of the heat is that of all its equivalent wavevectors together. The modes nearest Γ also stand for the longer waves that the mesh misses, so their shares, and those of the lowest frequencies, depend on the mesh.", "Tunnelling between branches is in the conductivity, and is left out of the shares of the heat and of the medians.", "Wavevectors q are in the reciprocal axes of the conventional cell.", "The remaining notes are on the crystal's structure and ground state.", "The gap in r²SCAN is typically 20 to 30% too narrow, by our tests."], "caution": "Some of these results are doubtful; see the notes after them.", "values": {"conductivity_W_per_m_K": 8.9, "conductivity_by_axis_W_per_m_K": {"a": 10, "b": 10, "c": 6.7}, "isotopically_pure_conductivity_W_per_m_K": 8.9, "conductivity_in_100_nm_grains_W_per_m_K": 4.5, "conductivity_by_axis_within_one_100_nm_grain_W_per_m_K": {"a": 5.5, "b": 5.5, "c": 2.7}, "frequency_below_which_heat_is_carried_in_100_nm_grains_cm-1": {"50%": 72, "90%": 127}, "percent_of_heat_by_the_lowest_three_branches_in_100_nm_grains": 53, "lattice_thermal_diffusivity_mm2_per_s": 5.3, "isochoric_heat_capacity_MJ_per_m3_K": 1.7, "heat_carriers": {"median_free_path_nm": 99, "median_speed_km_per_s": 2.5, "median_lifetime_ps": 37, "percent_of_heat_capacity_that_carries_half_the_heat": 0.78}, "frequency_below_which_heat_is_carried_cm-1": {"50%": 44, "90%": 109}, "percent_of_heat_by_frequency_cm-1": {"0 to 20": 9, "20 to 40": 34, "40 to 60": 19, "60 to 80": 14, "80 to 100": 11, "100 to 120": 6, "120 to 140": 4, "over 140": 4}, "percent_of_heat_by_branch": {"1": 29, "2": 22, "3": 21, "4": 4, "5": 5, "6": 3, "7 to 24": 15}, "modes_that_carry_the_most_heat": [{"branch": 3, "at": "q = (1/13, 0, 1/3)", "equivalent_wavevectors": 6, "frequency_cm-1": 37, "speed_km_per_s": 4.7, "lifetime_ps": 80, "percent_of_heat": 3.6}, {"branch": 3, "at": "q = (1/13, 0, 0)", "equivalent_wavevectors": 6, "frequency_cm-1": 37, "speed_km_per_s": 5.0, "lifetime_ps": 55, "percent_of_heat": 3.2}, {"branch": 1, "at": "q = (1/13, 0, 0)", "equivalent_wavevectors": 6, "frequency_cm-1": 20, "speed_km_per_s": 2.8, "lifetime_ps": 160, "percent_of_heat": 3.0}, {"branch": 2, "at": "q = (0, 1/13, 1/3)", "equivalent_wavevectors": 6, "frequency_cm-1": 21, "speed_km_per_s": 2.5, "lifetime_ps": 210, "percent_of_heat": 2.8}, {"branch": 3, "at": "q = (0, 0, 1/3)", "equivalent_wavevectors": 2, "frequency_cm-1": 15, "speed_km_per_s": 5.0, "lifetime_ps": 370, "percent_of_heat": 2.4}, {"branch": 1, "at": "q = (0, 1/13, 2/3)", "equivalent_wavevectors": 6, "frequency_cm-1": 23, "speed_km_per_s": 2.4, "lifetime_ps": 260, "percent_of_heat": 2.3}, {"branch": 3, "at": "q = (1/13, 0, 2/3)", "equivalent_wavevectors": 6, "frequency_cm-1": 43, "speed_km_per_s": 4.2, "lifetime_ps": 80, "percent_of_heat": 2.1}, {"branch": 1, "at": "q = (0, 1/13, 1/3)", "equivalent_wavevectors": 6, "frequency_cm-1": 20, "speed_km_per_s": 2.6, "lifetime_ps": 160, "percent_of_heat": 2.1}], "heat_capacity_weighted_anharmonic_linewidth_percent_of_frequency": 1.6, "cubic_forces_at_classical_thermal_displacements_percent_of_harmonic": 18, "four_phonon_percent_of_heat_carrying_phonons_scattering": 5, "tunnelling_percent_of_conductivity": 2}, "structure": {"cell": {"a": 4.064, "c": 36.991}, "sites": [["La", "6c", 0, 0, 0.2077], ["In", "6c", 0, 0, 0.0377], ["P", "6c", 0, 0, 0.4022], ["O", "6c", 0, 0, 0.1428]], "relaxed_in": "r²SCAN", "starting_structure": "a guess, made by putting other elements into another crystal's structure, and relaxing or resizing it with learned potentials"}, "ground_state": {"method": "r²SCAN", "program": "dft", "energy_above_hull_meV_per_atom": 0, "magnetic_order": "none"}, "notes_on_the_results": {"notes": ["The conductivity would be 5% higher without four-phonon scattering, and 2% lower in the relaxation-time approximation.", "Our own correction for the longest sound waves, which phono3py's mesh samples poorly, gives 8% of the conductivity.", "The grains' walls are taken to scatter every phonon. The conductivity in grains includes 0.14 W/(m K) of tunnelling, which was calculated again with the walls' scattering added to the modes' widths. The values by axis within one grain include tunnelling.", "By the fitted force constants, the lowest optical mode at Γ is 58 cm⁻¹, moving the atoms mostly perpendicular to c, with 78% of its kinetic energy on In and 12% on P; and the lowest mode of the waves that double the cell, at q = (0, 0, 3/2), is 28 cm⁻¹, moving the atoms mostly perpendicular to c, with 58% of its kinetic energy on La and 28% on In. Under 40 cm⁻¹ the fit can be off by tens of cm⁻¹, and can hide a weak instability. A mode can be low because its atoms are heavy, so these shares needn't show which atom is held most loosely.", "A separate calculation of its harmonic spectrum, by frozen waves, found no imaginary mode at its own wavevectors."]}, "run_times": {"this_property": ["Drawing of randomly displaced supercells: 1 s on 4 vCPUs (AMD EPYC).", "r²SCAN single point, 64 runs: from 8 s (40 atoms, 8 k-points) to 25 s (40 atoms, 24 k-points) on 16 vCPUs (AMD EPYC), summing to 14 min.", "r²SCAN single point, 48 runs: from 19 s (24 atoms, 16 k-points) to 37 s (32 atoms, 12 k-points) on 4 vCPUs (AMD EPYC), summing to 24 min.", "r²SCAN DFPT permittivity and Born charges with their ground state (8 atoms, 100 k-points, further k-points of its own for the field's response): 24 s on 16 vCPUs (AMD EPYC).", "phono3py and FourPhonon, phonon Boltzmann transport with three-phonon scattering and randomly sampled four-phonon processes, after a fit of force constants to given forces (8 atoms, 1,521 three-phonon q-points): 1.9 min on 16 vCPUs (Intel Xeon).", "Together these used 6.0 vCPU-hours."]}}